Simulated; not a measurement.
{"series": "Selective deposition: MoCl₅ [molybdenum pentachloride] on a layer of each inhibitor on amorphous Si₃N₄ with 4.3 NH₂ and 4.3 NH per nm²", "what_changes": "the inhibitor", "about": "These values are gathered from the members' own records, and the series may have further members that aren't given here. A pair of members is compared in the methods that have both. The methods disagree on it if two put it in opposite orders, each by more than any stated margin, and it's otherwise too close to tell if one is within that margin. Signs are counted likewise. A percentage is null where the mean size is within the margin. Agreement between methods doesn't show that they're right.", "quantities": [{"quantity": "the whole precursor's adsorption energy on the full layer, in eV", "methods_and_checks": ["Plane-wave PAW DFT on slabs in the DFT code. Learned potentials proposed the structures, r²SCAN+rVV10 converged them, and any other method is a single point on those. Energies have no zero-point terms. Each member has the fastest of its searched reactions, by transition-state theory at 250 °C and 10 Pa, so the sort can change along the series. A product can fall back until its by-product leaves, or until a further step uses it up, which is assumed to take a second. An H atom that splits off an arriving molecule on a metal is assumed not to return. The layer is one packing in a small periodic cell, on an ideal slab, and a missing molecule repeats in every cell. A real layer has a range of gaps, and boundaries and dirt, and can spread aside to make room. A co-reactant can also change it, as by hydrolysing a silane's remaining ligands. So these numbers don't say whether a real film grows. No barrier in a layer has been checked against a measurement. Forty cases on layers were searched again, from another seed and with twice the effort. In r²SCAN+rVV10, 76 bound states moved by 0.06 eV on average (5% of the binding), and three were lower by 0.2 to 0.9 eV. 126 reactions' tops moved by 0.15 eV (13% of their mean distance from the gas's level): 12 were lower by 0.2 to 1.3 eV, and 14 higher by 0.2 to 1.0. So the fastest rate at 250 °C moved over a hundredfold on 17 of 75 faces. Both searches share their potentials and their rules for sites, and can miss the same path. These are calculated steps on ideal slabs, and no forecast of whether or where a film grows, even where the methods agree. A rule that we built on such steps called 22 of 50 published cases of selective deposition rightly (44%), where always saying “no selectivity” gets 25."], "members": [{"member": "AcOH [acetic acid]", "r²SCAN+rVV10": -0.86, "rev-vdW-DF2": -0.73, "optB88-vdW": -0.89, "HSE06-D3(BJ)": -0.87}, {"member": "BuNH₂ [butylamine]", "r²SCAN+rVV10": -2.46, "rev-vdW-DF2": -1.98, "optB88-vdW": -2.32, "HSE06-D3(BJ)": -2.68}, {"member": "CF₃COOH [trifluoroacetic acid]", "r²SCAN+rVV10": -0.7, "rev-vdW-DF2": -0.5, "optB88-vdW": -0.82, "HSE06-D3(BJ)": -0.64}, {"member": "CF₃C₂H₄SH [3,3,3-trifluoropropanethiol]", "r²SCAN+rVV10": -0.67, "rev-vdW-DF2": -0.52, "HSE06-D3(BJ)": -0.59}, {"member": "HBpin [pinacolborane]", "r²SCAN+rVV10": -0.92, "rev-vdW-DF2": -0.77, "optB88-vdW": -1.1, "HSE06-D3(BJ)": -0.78}, {"member": "HCOOH [formic acid]", "r²SCAN+rVV10": -1.09, "rev-vdW-DF2": -0.92, "optB88-vdW": -1.14, "HSE06-D3(BJ)": -1.16}, {"member": "Hacac [acetylacetone (enol)]", "r²SCAN+rVV10": -1.5, "rev-vdW-DF2": -1.34, "optB88-vdW": -1.54, "HSE06-D3(BJ)": -1.46}, {"member": "Hhfac [hexafluoroacetylacetone (enol)]", "r²SCAN+rVV10": -0.66, "rev-vdW-DF2": -0.49, "optB88-vdW": -0.8, "HSE06-D3(BJ)": -0.51}, {"member": "Hthd [2,2,6,6-tetramethyl-3,5-heptanedione (enol)]", "r²SCAN+rVV10": -0.77, "rev-vdW-DF2": -0.7, "HSE06-D3(BJ)": -0.63}, {"member": "MeSO₃H [methanesulfonic acid]", "r²SCAN+rVV10": -0.82, "rev-vdW-DF2": -0.66, "optB88-vdW": -0.89, "HSE06-D3(BJ)": -0.89}, {"member": "OctPO₃H₂ [octylphosphonic acid]", "r²SCAN+rVV10": -0.54, "rev-vdW-DF2": -0.45, "optB88-vdW": -0.72, "HSE06-D3(BJ)": -0.6}, {"member": "PhCOOH [benzoic acid]", "r²SCAN+rVV10": -0.66, "rev-vdW-DF2": -0.59, "optB88-vdW": -0.83, "HSE06-D3(BJ)": -0.56}, {"member": "PhSH [benzenethiol]", "r²SCAN+rVV10": -0.59, "rev-vdW-DF2": -0.54, "optB88-vdW": -0.75, "HSE06-D3(BJ)": -0.63}, {"member": "Si(nPr)Cl₃ [trichloro(propyl)silane]", "r²SCAN+rVV10": -0.76, "rev-vdW-DF2": -0.67, "optB88-vdW": -0.95, "HSE06-D3(BJ)": -0.71}, {"member": "SiMe₂Cl₂ [dichlorodimethylsilane]", "r²SCAN+rVV10": -0.61, "rev-vdW-DF2": -0.56, "optB88-vdW": -0.78, "HSE06-D3(BJ)": -0.58}, {"member": "ethanedithiol [1,2-ethanedithiol]", "r²SCAN+rVV10": -1.07, "rev-vdW-DF2": -1.0, "optB88-vdW": -1.18, "HSE06-D3(BJ)": -1.2}, {"member": "phenol", "r²SCAN+rVV10": -1.58, "rev-vdW-DF2": -1.4, "optB88-vdW": -1.7, "HSE06-D3(BJ)": -1.73}, {"member": "triazole [1,2,4-triazole]", "r²SCAN+rVV10": -1.53, "rev-vdW-DF2": -1.38, "optB88-vdW": -1.57, "HSE06-D3(BJ)": -1.56}]}, {"quantity": "the energy of the fastest reaction's top on the full layer, from the reactants, in eV", "methods_and_checks": ["Plane-wave PAW DFT on slabs in the DFT code. Learned potentials proposed the structures, r²SCAN+rVV10 converged them, and any other method is a single point on those. Energies have no zero-point terms. Each member has the fastest of its searched reactions, by transition-state theory at 250 °C and 10 Pa, so the sort can change along the series. A product can fall back until its by-product leaves, or until a further step uses it up, which is assumed to take a second. An H atom that splits off an arriving molecule on a metal is assumed not to return. The layer is one packing in a small periodic cell, on an ideal slab, and a missing molecule repeats in every cell. A real layer has a range of gaps, and boundaries and dirt, and can spread aside to make room. A co-reactant can also change it, as by hydrolysing a silane's remaining ligands. So these numbers don't say whether a real film grows. No barrier in a layer has been checked against a measurement. Forty cases on layers were searched again, from another seed and with twice the effort. In r²SCAN+rVV10, 76 bound states moved by 0.06 eV on average (5% of the binding), and three were lower by 0.2 to 0.9 eV. 126 reactions' tops moved by 0.15 eV (13% of their mean distance from the gas's level): 12 were lower by 0.2 to 1.3 eV, and 14 higher by 0.2 to 1.0. So the fastest rate at 250 °C moved over a hundredfold on 17 of 75 faces. Both searches share their potentials and their rules for sites, and can miss the same path. These are calculated steps on ideal slabs, and no forecast of whether or where a film grows, even where the methods agree. A rule that we built on such steps called 22 of 50 published cases of selective deposition rightly (44%), where always saying “no selectivity” gets 25."], "members": [{"member": "AcOH [acetic acid]", "note": "N–H* + MoCl₅ → N–MoCl₄* + HCl. Its top is a constrained structure, and no saddle.", "r²SCAN+rVV10": -0.48, "rev-vdW-DF2": -0.17, "optB88-vdW": -0.45, "HSE06-D3(BJ)": -0.66}, {"member": "BuNH₂ [butylamine]", "note": "N–H* + MoCl₅ → N–MoCl₄* + HCl.", "r²SCAN+rVV10": -1.82, "rev-vdW-DF2": -1.64, "optB88-vdW": -1.91, "HSE06-D3(BJ)": -1.84}, {"member": "CF₃COOH [trifluoroacetic acid]", "note": "N–H* + MoCl₅ → N–MoCl₄* + HCl.", "r²SCAN+rVV10": 1.35, "rev-vdW-DF2": 1.63, "optB88-vdW": 1.29, "HSE06-D3(BJ)": 1.53}, {"member": "CF₃C₂H₄SH [3,3,3-trifluoropropanethiol]", "note": "[C₃H₄F₃S]* + MoCl₅ → Cl* + [C₃H₄F₃S]MoCl₄, where the inhibitor's group is in square brackets.", "r²SCAN+rVV10": 0.68, "rev-vdW-DF2": 0.81, "optB88-vdW": 0.57, "HSE06-D3(BJ)": 0.75}, {"member": "HBpin [pinacolborane]", "note": "N–H* + MoCl₅ → N–MoCl₄* + HCl. Somewhere on its path other bonds changed too, or an inhibitor was pushed up.", "r²SCAN+rVV10": 0.14, "rev-vdW-DF2": 0.25, "optB88-vdW": -0.09, "HSE06-D3(BJ)": 0.15}, {"member": "HCOOH [formic acid]", "note": "N–H* + MoCl₅ → N–MoCl₄* + HCl.", "r²SCAN+rVV10": 0.17, "rev-vdW-DF2": 0.26, "optB88-vdW": 0.03, "HSE06-D3(BJ)": -0.02}, {"member": "Hacac [acetylacetone (enol)]", "note": "[C₅H₇O₂]* + MoCl₅ → Cl* + [C₅H₇O₂]MoCl₄, where the inhibitor's group is in square brackets. Its top is a constrained structure, and no saddle.", "r²SCAN+rVV10": 2.57, "rev-vdW-DF2": 2.62, "optB88-vdW": 2.43, "HSE06-D3(BJ)": 2.84}, {"member": "Hhfac [hexafluoroacetylacetone (enol)]", "note": "N–H* + MoCl₅ → N–MoCl₄* + HCl.", "r²SCAN+rVV10": 0.65, "rev-vdW-DF2": 0.92, "optB88-vdW": 0.63, "HSE06-D3(BJ)": 0.66}, {"member": "Hthd [2,2,6,6-tetramethyl-3,5-heptanedione (enol)]", "note": "N–H* + MoCl₅ → N–MoCl₄* + HCl. Its top is a constrained structure, and no saddle.", "r²SCAN+rVV10": 0.93, "rev-vdW-DF2": 1.16, "optB88-vdW": 0.96, "HSE06-D3(BJ)": 0.89}, {"member": "MeSO₃H [methanesulfonic acid]", "note": "N–H* + MoCl₅ → N–MoCl₄* + HCl.", "r²SCAN+rVV10": 1.25, "rev-vdW-DF2": 1.47, "optB88-vdW": 1.22, "HSE06-D3(BJ)": 1.11}, {"member": "OctPO₃H₂ [octylphosphonic acid]", "note": "[C₈H₁₇O₃P]H* + MoCl₅ → [C₈H₁₇O₃P]MoCl₄* + HCl, where the inhibitor's group is in square brackets. Its top is a constrained structure, and no saddle. Somewhere on its path other bonds changed too, or an inhibitor was pushed up. Its products apart lie higher still.", "r²SCAN+rVV10": 1.71, "rev-vdW-DF2": 2.03, "optB88-vdW": 1.81, "HSE06-D3(BJ)": 1.66}, {"member": "PhCOOH [benzoic acid]", "note": "N–H* + MoCl₅ → N–MoCl₄* + HCl.", "r²SCAN+rVV10": 1.76, "rev-vdW-DF2": 2.03, "optB88-vdW": 1.79, "HSE06-D3(BJ)": 1.57}, {"member": "PhSH [benzenethiol]", "note": "[C₆H₅S]* + MoCl₅ → Cl* + [C₆H₅S]MoCl₄, where the inhibitor's group is in square brackets. Its top is a constrained structure, and no saddle.", "rev-vdW-DF2": 0.78, "optB88-vdW": 0.5, "HSE06-D3(BJ)": 0.72}, {"member": "Si(nPr)Cl₃ [trichloro(propyl)silane]", "note": "N–H* + MoCl₅ → N–MoCl₄* + HCl. Its top is a constrained structure, and no saddle.", "r²SCAN+rVV10": 1.11, "rev-vdW-DF2": 1.23, "optB88-vdW": 1.06, "HSE06-D3(BJ)": 0.89}, {"member": "SiMe₂Cl₂ [dichlorodimethylsilane]", "note": "N–H* + MoCl₅ → N–MoCl₄* + HCl. Its top is a constrained structure, and no saddle. Somewhere on its path other bonds changed too, or an inhibitor was pushed up.", "r²SCAN+rVV10": 0.18, "rev-vdW-DF2": 0.44, "optB88-vdW": 0.27, "HSE06-D3(BJ)": -0.1}, {"member": "ethanedithiol [1,2-ethanedithiol]", "note": "[C₂H₄S₂]H* + MoCl₅ → [C₂H₄S₂]MoCl₄* + HCl, where the inhibitor's group is in square brackets.", "r²SCAN+rVV10": -0.34, "rev-vdW-DF2": -0.27, "optB88-vdW": -0.42, "HSE06-D3(BJ)": -0.4}, {"member": "phenol", "note": "N–H* + MoCl₅ → N–MoCl₄* + HCl.", "r²SCAN+rVV10": -0.56, "rev-vdW-DF2": -0.44, "optB88-vdW": -0.68, "HSE06-D3(BJ)": -0.89}, {"member": "triazole [1,2,4-triazole]", "note": "[C₂H₂N₃]* + MoCl₅ → Cl* + [C₂H₂N₃]MoCl₄, where the inhibitor's group is in square brackets. Its top is a constrained structure, and no saddle.", "r²SCAN+rVV10": 0.95, "rev-vdW-DF2": 1.0, "optB88-vdW": 0.8, "HSE06-D3(BJ)": 0.97}]}, {"quantity": "the whole precursor's adsorption energy on the layer with one molecule missing, in eV", "methods_and_checks": ["Plane-wave PAW DFT on slabs in the DFT code. Learned potentials proposed the structures, r²SCAN+rVV10 converged them, and any other method is a single point on those. Energies have no zero-point terms. Each member has the fastest of its searched reactions, by transition-state theory at 250 °C and 10 Pa, so the sort can change along the series. A product can fall back until its by-product leaves, or until a further step uses it up, which is assumed to take a second. An H atom that splits off an arriving molecule on a metal is assumed not to return. The layer is one packing in a small periodic cell, on an ideal slab, and a missing molecule repeats in every cell. A real layer has a range of gaps, and boundaries and dirt, and can spread aside to make room. A co-reactant can also change it, as by hydrolysing a silane's remaining ligands. So these numbers don't say whether a real film grows. No barrier in a layer has been checked against a measurement. Forty cases on layers were searched again, from another seed and with twice the effort. In r²SCAN+rVV10, 76 bound states moved by 0.06 eV on average (5% of the binding), and three were lower by 0.2 to 0.9 eV. 126 reactions' tops moved by 0.15 eV (13% of their mean distance from the gas's level): 12 were lower by 0.2 to 1.3 eV, and 14 higher by 0.2 to 1.0. So the fastest rate at 250 °C moved over a hundredfold on 17 of 75 faces. Both searches share their potentials and their rules for sites, and can miss the same path. These are calculated steps on ideal slabs, and no forecast of whether or where a film grows, even where the methods agree. A rule that we built on such steps called 22 of 50 published cases of selective deposition rightly (44%), where always saying “no selectivity” gets 25."], "members": [{"member": "AcOH [acetic acid]", "r²SCAN+rVV10": -1.32, "rev-vdW-DF2": -1.14, "optB88-vdW": -1.4, "HSE06-D3(BJ)": -1.32}, {"member": "BuNH₂ [butylamine]", "note": "The full layer's own pose binds less well without the missing molecule.", "r²SCAN+rVV10": -1.91, "rev-vdW-DF2": -1.75, "optB88-vdW": -1.98, "HSE06-D3(BJ)": -1.89}, {"member": "CF₃COOH [trifluoroacetic acid]", "r²SCAN+rVV10": -1.12, "rev-vdW-DF2": -0.88, "optB88-vdW": -1.21, "HSE06-D3(BJ)": -1.14}, {"member": "CF₃C₂H₄SH [3,3,3-trifluoropropanethiol]", "r²SCAN+rVV10": -1.09, "optB88-vdW": -1.23, "HSE06-D3(BJ)": -1.16}, {"member": "HBpin [pinacolborane]", "r²SCAN+rVV10": -1.63, "rev-vdW-DF2": -1.46, "optB88-vdW": -1.76, "HSE06-D3(BJ)": -1.67}, {"member": "HCOOH [formic acid]", "r²SCAN+rVV10": -1.28, "rev-vdW-DF2": -1.12, "optB88-vdW": -1.34, "HSE06-D3(BJ)": -1.35}, {"member": "Hacac [acetylacetone (enol)]", "r²SCAN+rVV10": -1.51, "rev-vdW-DF2": -1.37, "optB88-vdW": -1.6, "HSE06-D3(BJ)": -1.41}, {"member": "Hhfac [hexafluoroacetylacetone (enol)]", "r²SCAN+rVV10": -1.26, "rev-vdW-DF2": -1.09, "optB88-vdW": -1.33, "HSE06-D3(BJ)": -1.46}, {"member": "Hthd [2,2,6,6-tetramethyl-3,5-heptanedione (enol)]", "note": "It's held by a transfer of charge, with no bond, and so this depends on its coverage.", "r²SCAN+rVV10": -1.14, "rev-vdW-DF2": -0.98, "optB88-vdW": -1.33, "HSE06-D3(BJ)": -1.08}, {"member": "MeSO₃H [methanesulfonic acid]", "r²SCAN+rVV10": -1.1, "rev-vdW-DF2": -0.91, "optB88-vdW": -1.18, "HSE06-D3(BJ)": -1.19}, {"member": "OctPO₃H₂ [octylphosphonic acid]", "r²SCAN+rVV10": -0.51, "rev-vdW-DF2": -0.46, "optB88-vdW": -0.71, "HSE06-D3(BJ)": -0.66}, {"member": "PhCOOH [benzoic acid]", "r²SCAN+rVV10": -0.68, "rev-vdW-DF2": -0.62, "optB88-vdW": -0.85, "HSE06-D3(BJ)": -0.66}, {"member": "PhSH [benzenethiol]", "r²SCAN+rVV10": -1.28, "rev-vdW-DF2": -1.12, "optB88-vdW": -1.4, "HSE06-D3(BJ)": -1.45}, {"member": "Si(nPr)Cl₃ [trichloro(propyl)silane]", "r²SCAN+rVV10": -0.76, "rev-vdW-DF2": -0.54, "optB88-vdW": -0.82, "HSE06-D3(BJ)": -0.99}, {"member": "SiMe₂Cl₂ [dichlorodimethylsilane]", "r²SCAN+rVV10": -1.19, "rev-vdW-DF2": -1.05, "optB88-vdW": -1.3, "HSE06-D3(BJ)": -1.39}, {"member": "ethanedithiol [1,2-ethanedithiol]", "r²SCAN+rVV10": -1.33, "rev-vdW-DF2": -1.2, "optB88-vdW": -1.42, "HSE06-D3(BJ)": -1.43}, {"member": "phenol", "r²SCAN+rVV10": -1.56, "rev-vdW-DF2": -1.41, "optB88-vdW": -1.7, "HSE06-D3(BJ)": -1.74}, {"member": "triazole [1,2,4-triazole]", "r²SCAN+rVV10": -1.61, "rev-vdW-DF2": -1.47, "optB88-vdW": -1.66, "HSE06-D3(BJ)": -1.69}]}, {"quantity": "the energy of the fastest reaction's top on the layer with one molecule missing, from the reactants, in eV", "methods_and_checks": ["Plane-wave PAW DFT on slabs in the DFT code. Learned potentials proposed the structures, r²SCAN+rVV10 converged them, and any other method is a single point on those. Energies have no zero-point terms. Each member has the fastest of its searched reactions, by transition-state theory at 250 °C and 10 Pa, so the sort can change along the series. A product can fall back until its by-product leaves, or until a further step uses it up, which is assumed to take a second. An H atom that splits off an arriving molecule on a metal is assumed not to return. The layer is one packing in a small periodic cell, on an ideal slab, and a missing molecule repeats in every cell. A real layer has a range of gaps, and boundaries and dirt, and can spread aside to make room. A co-reactant can also change it, as by hydrolysing a silane's remaining ligands. So these numbers don't say whether a real film grows. No barrier in a layer has been checked against a measurement. Forty cases on layers were searched again, from another seed and with twice the effort. In r²SCAN+rVV10, 76 bound states moved by 0.06 eV on average (5% of the binding), and three were lower by 0.2 to 0.9 eV. 126 reactions' tops moved by 0.15 eV (13% of their mean distance from the gas's level): 12 were lower by 0.2 to 1.3 eV, and 14 higher by 0.2 to 1.0. So the fastest rate at 250 °C moved over a hundredfold on 17 of 75 faces. Both searches share their potentials and their rules for sites, and can miss the same path. These are calculated steps on ideal slabs, and no forecast of whether or where a film grows, even where the methods agree. A rule that we built on such steps called 22 of 50 published cases of selective deposition rightly (44%), where always saying “no selectivity” gets 25."], "members": [{"member": "AcOH [acetic acid]", "note": "N–H* + MoCl₅ → N–MoCl₄* + HCl. Its top is a constrained structure, and no saddle.", "rev-vdW-DF2": -0.65, "optB88-vdW": -0.92, "HSE06-D3(BJ)": -1.15}, {"member": "BuNH₂ [butylamine]", "note": "N–H* + MoCl₅ → N–MoCl₄* + HCl.", "r²SCAN+rVV10": -1.55, "rev-vdW-DF2": -1.4, "optB88-vdW": -1.59, "HSE06-D3(BJ)": -1.67}, {"member": "CF₃COOH [trifluoroacetic acid]", "note": "N–H* + MoCl₅ → N–MoCl₄* + HCl.", "r²SCAN+rVV10": 0.18, "rev-vdW-DF2": 0.38, "optB88-vdW": 0.07, "HSE06-D3(BJ)": 0.2}, {"member": "CF₃C₂H₄SH [3,3,3-trifluoropropanethiol]", "note": "N–H* + MoCl₅ → N–MoCl₄* + HCl. Its top is a constrained structure, and no saddle.", "r²SCAN+rVV10": -0.19, "rev-vdW-DF2": -0.05, "optB88-vdW": -0.31, "HSE06-D3(BJ)": -0.35}, {"member": "HBpin [pinacolborane]", "note": "N–H* + MoCl₅ → N–MoCl₄* + HCl.", "r²SCAN+rVV10": -1.06, "rev-vdW-DF2": -0.9, "optB88-vdW": -1.17, "HSE06-D3(BJ)": -1.29}, {"member": "HCOOH [formic acid]", "note": "N–H* + MoCl₅ → N–MoCl₄* + HCl.", "r²SCAN+rVV10": 0.06, "rev-vdW-DF2": 0.17, "optB88-vdW": -0.05, "HSE06-D3(BJ)": -0.13}, {"member": "Hhfac [hexafluoroacetylacetone (enol)]", "note": "N–H* + MoCl₅ → N–MoCl₄* + HCl.", "r²SCAN+rVV10": -0.1, "rev-vdW-DF2": 0.0, "optB88-vdW": -0.23, "HSE06-D3(BJ)": -0.21}, {"member": "Hthd [2,2,6,6-tetramethyl-3,5-heptanedione (enol)]", "note": "N–H* + MoCl₅ → N–MoCl₄* + HCl.", "r²SCAN+rVV10": -1.04, "rev-vdW-DF2": -0.84, "optB88-vdW": -1.13, "HSE06-D3(BJ)": -1.38}, {"member": "MeSO₃H [methanesulfonic acid]", "note": "N–H* + MoCl₅ → N–MoCl₄* + HCl. Somewhere on its path other bonds changed too, or an inhibitor was pushed up.", "r²SCAN+rVV10": -0.37, "rev-vdW-DF2": -0.17, "optB88-vdW": -0.41, "HSE06-D3(BJ)": -0.69}, {"member": "OctPO₃H₂ [octylphosphonic acid]", "note": "[C₈H₁₇O₃P]H* + MoCl₅ → [C₈H₁₇O₃P]MoCl₄* + HCl, where the inhibitor's group is in square brackets.", "r²SCAN+rVV10": 0.46, "rev-vdW-DF2": 0.6, "optB88-vdW": 0.35, "HSE06-D3(BJ)": 0.52}, {"member": "PhCOOH [benzoic acid]", "note": "N–H* + MoCl₅ → N–MoCl₄* + HCl.", "r²SCAN+rVV10": 1.32, "rev-vdW-DF2": 1.46, "optB88-vdW": 1.21, "HSE06-D3(BJ)": 1.2}, {"member": "PhSH [benzenethiol]", "note": "N–H* + MoCl₅ → N–MoCl₄* + HCl. Its top is a constrained structure, and no saddle. Somewhere on its path other bonds changed too, or an inhibitor was pushed up.", "r²SCAN+rVV10": -0.83, "rev-vdW-DF2": -0.67, "optB88-vdW": -0.93, "HSE06-D3(BJ)": -1.08}, {"member": "Si(nPr)Cl₃ [trichloro(propyl)silane]", "note": "N–H* + MoCl₅ → N–MoCl₄* + HCl. Its top is a constrained structure, and no saddle.", "r²SCAN+rVV10": 0.4, "rev-vdW-DF2": 0.58, "optB88-vdW": 0.35, "HSE06-D3(BJ)": 0.13}, {"member": "SiMe₂Cl₂ [dichlorodimethylsilane]", "note": "N–H* + MoCl₅ → N–MoCl₄* + HCl.", "r²SCAN+rVV10": -0.06, "rev-vdW-DF2": 0.07, "optB88-vdW": -0.16, "HSE06-D3(BJ)": -0.27}, {"member": "ethanedithiol [1,2-ethanedithiol]", "note": "[C₂H₄S₂]H* + MoCl₅ → [C₂H₄S₂]MoCl₄* + HCl, where the inhibitor's group is in square brackets.", "r²SCAN+rVV10": -0.59, "rev-vdW-DF2": -0.53, "optB88-vdW": -0.73, "HSE06-D3(BJ)": -0.59}, {"member": "phenol", "note": "N–H* + MoCl₅ → N–MoCl₄* + HCl.", "r²SCAN+rVV10": -0.93, "rev-vdW-DF2": -0.81, "optB88-vdW": -1.06, "HSE06-D3(BJ)": -1.18}, {"member": "triazole [1,2,4-triazole]", "note": "N–H* + MoCl₅ → N–MoCl₄* + HCl.", "r²SCAN+rVV10": -0.08, "rev-vdW-DF2": 0.07, "optB88-vdW": -0.19, "HSE06-D3(BJ)": -0.25}]}]}